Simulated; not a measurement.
{"material": "Pm-3m NdHg(100) on Pnma MoO₃(100)", "family": "metals on semiconductors and insulators", "design": {"substrate": "MoO3", "film": "NdHg", "fit": 1}, "method": "One abrupt interface between two stoichiometric slabs in vacuum, at 0 K, with the film strained to the substrate. Indices are on the axes of each space group's standard setting. Each crystal was relaxed beforehand in r²SCAN+rVV10 in VASP. The learned potential PET-MAD ranked its faces and endings, and with D3 chose the arrangement, and but for magnetic metals and some other magnets set the film's thinning and inner displacements and each slab's far face, which DFT holds as they are. r²SCAN+rVV10 in our DFT code (PAW, 480 eV, dipole correction) relaxed up to 6 Å on each side of the interface, and the same atoms of each slab alone, for up to three pairs of endings. The values are those of the pair with the highest work of separation less the cost of its two cuts, which is the potential's less what the bare slabs gain in DFT. Band edges are those of the unstrained bulk crystals in HSE06, plus any spin–orbit shift from r²SCAN in VASP, lined up by the atoms' potentials in each slab's middle, and followed to the interface along any field there.", "check_against_measurements": {"summary": "The barriers were compared with published measurements on 249 pairs, whatever face was measured and with a pair's two barriers related by its measured gap, and were 0.45 eV off for electrons and 0.53 for holes (root mean square), with the largest misses on wide gaps. Their differences between two substrates under one metal beat predicting none, though for electrons only narrowly without the gaps of over 5 eV, but those between two metals on one substrate didn't: they were 0.44 eV off against 0.38, though 70% of those measured at 0.2 eV or more had the right sign. The works were compared with those of 62 pairs, mostly from liquid drops on ceramics or glass and then raised by 28% (the median by which the solid metals' calculated surface energies exceed their liquids' measured surface tensions), and were 0.76 J/m² too high on average, most of all on nitrides, SiC and diamond, and their differences were worse than predicting none (1.04 against 0.54 J/m²). The dipole is unchecked. Where two metals' barriers were calculated to differ by 0.65 eV or more, the measured difference was typically a third of that, so a ranking of metals is the calculation's, and may not hold in real contacts. The 25 electron barriers that were calculated at 0.6 eV or less, with 1.5 eV or more for holes, were 0.5 eV too low on average. About a fifth of the library was added after this comparison: most of its magnets, ordered alloys and semimetals, every crystal of over 24 atoms, and those with Pr, Nd or a noble gas. Eleven electron barriers with those metals, seven of them Cr's, were then 0.77 eV off, or 0.43 without Cr on BN, which was 2.2 eV too low. Three more were stopped unfinished.", "properties": {"electron barrier": {"bar": "missed, with an error in a change of substrate of 0.63 eV, against a bar of 0.40 and 1.31 for predicting no change", "least_change_taken_as_resolved": "0.65 eV"}, "hole barrier": {"bar": "missed, with an error in a change of substrate of 0.80 eV, against a bar of 0.40 and 1.71 for predicting no change", "least_change_taken_as_resolved": "0.8 eV"}}, "failed": {"a barrier's change between two metals on one substrate": "an error of 0.44 eV, against a bar of 0.40 and 0.38 for predicting no change", "work of separation": "an error in a change of 1.04 J/m², against a bar of 0.45 and 0.54 for predicting no change"}}, "known_limit": "Against measurements of liquid metals on crystals with a gap, this method's works of separation did worse than predicting no change. They are those of ideal, clean faces, and can be many times the measured ones, above all on diamond, SiC and nitrides.", "warnings": ["The 4f electrons of Nd are held in the core, as for a trivalent atom, by pslibrary's PAW files with an added f projector that was set by agreement with VASP.", "Nothing tests how far the two crystals would react in time, or whether this interface could be grown. Other faces, endings or oxygen contents can give very different values."], "caution": "Some of these results are doubtful; see the notes after them.", "substrate": {"formula": "MoO3", "space_group": "Pnma", "lattice_lengths_A": [13.616, 3.687, 3.901], "face": "(100)", "cells_in_the_ending": 1, "outer_planes_before_relaxing": "O, MoO at 1.8 Å, O at 2.2 Å", "on_the_relaxed_bare_face": "each element's outermost atom lies at a depth of 0.0 Å for O and 1.7 Å for Mo", "hse06_gap_eV": 3.2, "r2scan_rvv10_gap_without_spin_orbit_coupling_eV": 2.25, "spin_orbit_coupling_included": true, "bare_ionisation_energy_eV": 9.58, "bare_electron_affinity_eV": 6.37}, "film": {"formula": "NdHg", "space_group": "Pm-3m", "lattice_lengths_A": [3.8, 3.8, 3.8], "face": "(100)", "cells_in_the_ending": 1, "outer_planes_before_relaxing": "Nd, Hg at 1.9 Å", "on_the_relaxed_bare_face": "each element's outermost atom lies at a depth of 0.0 Å for Nd and 1.6 Å for Hg", "note": "The lattice lengths are the unstrained crystal's, and the bare levels the strained film's.", "bare_work_function_eV": 3.25}, "fit": "1 cell of NdHg(100) on 1 of MoO₃(100), with [001] along [010], in 14.4 Å² and 32 atoms; the film is strained by +2.7% and −3.0% in the plane and +0.4% along its normal", "values": {"electron_barrier_eV": 0.07, "hole_barrier_eV": 3.13, "work_of_separation_J_per_m2": 4.62, "shortest_distance_across_A": 2.52, "interface_dipole_eV": -3.2}, "standard_errors": {"electron_barrier_eV": 0.2, "hole_barrier_eV": 0.2, "interface_dipole_eV": 0.2}, "definitions": {"electron_barrier_eV": "The substrate's conduction edge less the Fermi level.", "hole_barrier_eV": "The Fermi level less the substrate's valence edge.", "work_of_separation_J_per_m2": "The energy to part the interface into two relaxed slabs, with the film still strained.", "shortest_distance_across_A": "The shortest distance between an atom of the substrate and one of the film.", "interface_dipole_eV": "How far joining raises the film's levels against the substrate's, from where a common vacuum level puts them.", "standard_errors": "Rough allowances for tied endings, a field in a slab, charge in r²SCAN's bands or a semimetal's gap on the k-mesh. They aren't statistical, and leave out the method's own error."}, "search": ["the learned potential PET-MAD, with D3's dispersion, relaxed 32 placings of 2 pairs of endings, and has a work of separation of 5.42 J/m² for this one", "MoO₃ ends, before relaxing and in one cell of its face, in O, MoO at 1.8 Å, O at 2.2 Å", "NdHg ends, before relaxing and in one cell of its face, in Nd, Hg at 1.9 Å", "the potential has no spin, and was given La in place of Nd"], "other_endings": [], "bonding": "shortest distance across 2.52 Å (Nd–O, the film's atom first); contacts within 1.17 times their covalent radii and 0.7 Å of both atoms' shortest: Nd–O 55.6 per nm² at 2.52–2.71 Å", "structure": {"cell_A": [[3.687, 0.0, 0.0], [0.0, 3.901, 0.0], [0.0, 0.0, 48.0]], "symbols": "O Mo O O O O Mo O O Mo O O O O Mo O O Mo O O O O Mo O Hg Nd Hg Nd Hg Nd Hg Nd", "substrate_atoms": 24, "positions_from_the_learned_potential_A": [[0.92, 0.11, 6.71], [0.92, 0.28, 8.37], [0.92, 2.02, 8.58], [2.76, 3.89, 8.91], [0.92, 0.0, 10.74], [2.76, 1.88, 11.04], [2.76, 3.61, 11.27], [2.77, 3.77, 12.94], [0.92, 1.82, 13.53], [0.92, 1.65, 15.2], [0.92, 3.82, 15.42], [2.77, 1.95, 15.73], [0.92, 1.95, 17.55], [2.77, 0.08, 17.86], [2.77, 2.25, 18.08], [2.77, 2.08, 19.75], [0.92, 0.13, 20.34], [0.93, 0.2, 21.99], [0.93, 2.05, 22.27], [2.77, 0.09, 22.75], [0.93, 0.04, 24.87], [2.78, 1.99, 25.05], [2.78, 0.04, 24.85], [2.77, 0.04, 26.93], [2.78, 0.03, 41.29], [0.94, 1.98, 39.45], [2.78, 0.04, 37.44], [0.93, 1.99, 35.41], [2.77, 0.04, 33.5], [0.93, 1.98, 31.38], [2.77, 0.03, 29.56], [0.94, 1.99, 26.74]], "relaxed_positions_A": [[0.92, 0.11, 6.71], [0.92, 0.28, 8.37], [0.92, 2.02, 8.58], [2.76, 3.89, 8.91], [0.92, 0.0, 10.74], [2.76, 1.88, 11.04], [2.76, 3.61, 11.27], [2.77, 3.77, 12.94], [0.92, 1.82, 13.53], [0.92, 1.65, 15.2], [0.92, 3.82, 15.42], [2.77, 1.95, 15.73], [0.92, 1.95, 17.55], [2.77, 0.08, 17.86], [2.77, 2.25, 18.08], [2.77, 2.08, 19.75], [0.92, 0.13, 20.34], [0.92, 0.14, 21.99], [0.92, 2.09, 22.28], [2.77, 0.14, 22.76], [0.92, 0.14, 24.84], [2.77, 2.09, 24.99], [2.76, 0.14, 24.8], [2.76, 0.15, 26.87], [2.77, 0.08, 40.88], [0.93, 2.03, 39.03], [2.78, 0.09, 37.03], [0.92, 2.04, 35.0], [2.77, 0.09, 33.09], [0.92, 2.04, 31.12], [2.77, 0.07, 29.4], [0.92, 2.08, 26.71]], "largest_force_eV_per_A": 0.057}, "notes_on_the_results": {"warnings": ["The Fermi level has reached r²SCAN's own conduction band, whose carriers hold it back, so the barriers are less sure. The edges are read just behind the relaxed atoms."]}, "run_times": ["structure search with the learned potential PET-MAD and D3 (32 atoms): 109 s on 16 vCPUs (AMD EPYC).", "r²SCAN+rVV10 potentials and edges of a bulk crystal in our DFT code (16 atoms): 6 s on 16 vCPUs (AMD EPYC).", "HSE06 band edges of a bulk crystal in our DFT code (16 atoms): 13 s on 16 vCPUs (Intel Xeon).", "r²SCAN+rVV10 relaxation of a slab in our DFT code, 2 runs (24 to 32 atoms): 30 to 178 s each on 16 vCPUs (AMD EPYC).", "r²SCAN+rVV10 single point of a slab in our DFT code, 2 runs (24 to 32 atoms): 24 to 81 s each on 16 vCPUs (AMD EPYC).", "r²SCAN+rVV10 relaxation of a slab in our DFT code (8 atoms): 79 s on 16 vCPUs (AMD EPYC).", "r²SCAN+rVV10 single point of a slab in our DFT code (8 atoms): 41 s on 16 vCPUs (AMD EPYC)."]}